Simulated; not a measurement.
{"formula": "CaLuAl3O7", "space_group": "P2_1", "property": "Bader charges", "method": {"name": "r²SCAN, with Bader's analysis of the density", "program": "our DFT code", "known_error": "In our tests on over 100 crystals, our DFT code's and VASP's mean charges of an element differed by 0.01 e in the median, and by about 0.3 e at most, in perchlorates, where our DFT code's match a calculation with all the electrons."}, "notes": ["Sites are numbered by element in the order of the structure's list, and are given only where an element's atoms differ by 0.05 e or more.", "A Bader charge is not an oxidation state: in a salt it's usually smaller, and in an alloy it also counts how the atoms share the space.", "Our own script averages the atoms' charges, and gives any maximum of the density on a bond between two like atoms of a non-metal or metalloid to those atoms.", "The remaining notes are on the crystal's structure and ground state.", "The gap in r²SCAN is typically 20 to 30% too narrow, by our tests."], "structure": {"cell": {"a": 5.01, "b": 7.655, "c": 7.655, "beta": 91.04}, "sites": [["Ca", "2a", 0.0226, 0, 0.086], ["Lu", "2a", 0.0082, 0.3269, 0.4024], ["Al", "2a", 0.4534, 0.5156, 0.5985], ["Al", "2a", 0.461, 0.8052, 0.8865], ["Al", "2a", 0.4963, 0.1615, 0.742], ["O", "2a", 0.1957, 0.3003, 0.1316], ["O", "2a", 0.2017, 0.0132, 0.4082], ["O", "2a", 0.2754, 0.5747, 0.4058], ["O", "2a", 0.2901, 0.9954, 0.8191], ["O", "2a", 0.298, 0.3133, 0.6291], ["O", "2a", 0.3035, 0.6548, 0.7473], ["O", "2a", 0.3287, 0.7663, 0.091]], "relaxed_in": "r²SCAN", "starting_structure": "a guess, made by putting other elements into another crystal's structure, and relaxing or resizing it with learned potentials"}, "values": {"mean_charges_e": {"Ca": 1.64, "Lu": 2.28, "Al": 2.55, "O": -1.65}, "charges_of_unlike_sites_e": {"O1": -1.6, "O2": -1.6, "O3": -1.66, "O4": -1.68, "O5": -1.67, "O6": -1.67, "O7": -1.69}, "mean_basin_volumes_Å3": {"Ca": 12.7, "Lu": 12.3, "Al": 3.4, "O": 15.9}}, "ground_state": {"method": "r²SCAN", "program": "our DFT code", "energy_above_hull_meV_per_atom": 48, "magnetic_order": "none"}, "run_times": {"this_property": ["Our DFT code, r²SCAN single point with Bader charges (24 atoms, 128 k-points): 9 s on 16 vCPUs (AMD EPYC)."]}}